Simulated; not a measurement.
{"property": "segregation of a dopant, solute or vacancy to a planar fault", "host": "ZrN", "host_structure": "rock-salt", "fault": "coherent twin boundary through the cations on (1 1 1)", "guest": "Fe on a site of Zr", "series": ["Guests on sites of Zr at the coherent twin boundary through the cations on (1 1 1) in rock-salt ZrN"], "definition": "A segregation energy is that of the cell with the guest at a site, less that with it at the reference, 8.0 Å from the fault's middle. A negative one means that the fault binds the guest. The crystal is mirrored across the boundary.", "method": "r²SCAN, with plane waves and PAW, in a fixed periodic cell of 252 sites, in which the faults lie 19 Å apart and the guest 9.7 Å from its images. The learned potential PET-MAD, which knows no charge, relaxed 12 starts, with the guest or its neighbours pushed off each site. r²SCAN relaxed every atom, from each ideal site and from a form off it, keeping each start's symmetry. The plane waves faded out smoothly about a cutoff of 510 eV, with Gaussian smearing of 0.2 eV, and energies are taken to zero width. It was relaxed on 3×3×1 k-points, and its energy is on 8×8×2. The DFT code's search for lower electronic states ran on each final structure, on the coarser mesh, and included magnetic ones. PBEsol and RPBE repeated the main sites as single points on r²SCAN's structures, at 480 and 480 eV. The structures were scaled by 0.993 for PBEsol and 1.007 for RPBE, which brings the pure host to that functional's own volume. There is no spin–orbit coupling, and no vibration or temperature. Neighbours are listed out to 2.80 Å, or to 1.22 times the nearest one's distance if that is more. As the guest left the centre of a far site, it was also pushed that way at each site where it had stayed at the centre, and relaxed again. The guest was also pushed 0.3 Å and relaxed again, at the twin's own site along the normal and both ways in the plane, and at the farthest site along the normal.", "known_errors": "These segregation energies haven't been checked against measurements. Wider or longer cells, or denser k-meshes, moved the energies of ten substitutional solutes in nonmagnetic elemental metals by 0.005 eV (5%) on average, and at most by 0.02. Larger cells weren't tried in compounds. A search with three times the starts and no symmetry changed one of 13 cases drawn at random, none of them an interstitial, by over 0.01 eV. That was Ni in TiN, by 0.06, which can leave its site in several directions. A metal's expansion is an estimate, corrected by the finer mesh's stress and a guessed stiffness, and can differ by 0.05 Å from its relaxed structure's.", "doubts": ["Some of these results are doubtful; see the notes after them."], "segregation_energy_on_the_site_nearest_the_fault's_middle_eV": {"r2SCAN": 0.509, "PBEsol": 0.377, "RPBE": 0.38}, "agreement": "The methods agree on the sign. They span 0.132, or 31% of their mean size.", "lowest_site_near_the_fault": {"height_ang": -2.68, "segregation_energy_eV": {"r2SCAN": 0.077, "PBEsol": 0.035, "RPBE": 0.05}}, "sites": [{"height_ang": 0.0, "segregation_energy_eV": {"r2SCAN": 0.509, "PBEsol": 0.377, "RPBE": 0.38}, "r2SCAN": {"without_the_guest": {"neighbours_ang": "6 N at 2.339", "bader_charge_e": 1.74}, "neighbours_ang": "6 N at 2.367", "move_off_the_site_ang": 0.0, "bader_charge_e": 0.88, "moment_muB": 3.19, "segregation_on_the_coarser_mesh_eV": 0.418}}, {"height_ang": -2.68, "segregation_energy_eV": {"r2SCAN": 0.077, "PBEsol": 0.035, "RPBE": 0.05}, "r2SCAN": {"without_the_guest": {"neighbours_ang": "3 N at 2.266, 3 N at 2.285", "bader_charge_e": 2.06}, "neighbours_ang": "3 N at 2.226, 3 N at 2.396", "move_off_the_site_ang": 0.21, "bader_charge_e": 1.05, "moment_muB": 3.2, "segregation_on_the_coarser_mesh_eV": 0.085}}, {"height_ang": -5.34, "segregation_energy_eV": {"r2SCAN": -0.057}, "r2SCAN": {"without_the_guest": {"neighbours_ang": "3 N at 2.289, 3 N at 2.311", "bader_charge_e": 1.95}, "neighbours_ang": "3 N at 2.280, 3 N at 2.363", "move_off_the_site_ang": 0.11, "bader_charge_e": 1.03, "moment_muB": 3.17, "segregation_on_the_coarser_mesh_eV": -0.085}}, {"height_ang": -7.97, "role": "the reference", "stands_at_eV": 0.0, "r2SCAN": {"without_the_guest": {"neighbours_ang": "3 N at 2.286, 3 N at 2.297", "bader_charge_e": 1.98}, "neighbours_ang": "3 N at 2.290, 3 N at 2.334", "move_off_the_site_ang": 0.05, "bader_charge_e": 1.06, "moment_muB": 3.21}}], "change_in_the_fault's_energy_for_each_percent_of_those_sites_mJ_per_m2": {"about": "It's an estimate for dilute guests spread at random, with no segregation. One part sums the energies on the 3 atomic planes of Zr nearest the fault, and is uncertain by about 3.0, from the reference alone. The other is from the fault's own stress, as each per cent changes the lattice by −0.045%, taken as alike along all axes.", "r2SCAN": 9.2, "its_parts": {"from_the_sites": 11.6, "from_the_lattice": -2.4}}, "relaxation_volume_at_the_reference_from_the_cell's_pressure_r2SCAN_ang3": -3.3, "clean_fault_r2SCAN": {"energy_mJ_per_m2": 43.8, "expansion_along_the_normal_ang": 0.08, "volume_for_each_site_ang3": 12.1}, "perfect_crystal_r2SCAN": {"space_group": "Fm-3m (225)", "unstrained_cell_to_which_the_indices_refer": {"a_ang": 4.586, "b_ang": 4.586, "c_ang": 4.586, "alpha": 90.0, "beta": 90.0, "gamma": 90.0}, "bulk_modulus_at_fixed_shape_and_sites_GPa": 262}, "structures_r2SCAN": {"about": "The atoms are those nearest the guest, in Å from it, with z along the fault's normal.", "cell_ang": [[9.729, 0.0, 0.0], [-4.864, 8.425, 0.0], [0.0, 0.0, 37.212]], "at_a_height_of_0.0_ang": ["Fe 0.000 0.000 0.000", "N -1.647 -0.951 -1.409", "N -1.647 -0.951 1.409", "N 0.000 1.902 -1.409", "N 0.000 1.902 1.409", "N 1.647 -0.951 -1.409", "N 1.647 -0.951 1.409", "Zr 1.596 2.803 0.000", "Zr -1.629 -2.784 0.000", "Zr 3.225 -0.019 0.000", "Zr 1.629 -2.784 0.000", "Zr -3.225 -0.019 0.000", "Zr -1.596 2.803 0.000", "Zr 1.605 0.927 -2.651", "Zr 1.605 0.927 2.651", "Zr 0.000 -1.853 -2.651", "Zr 0.000 -1.853 2.651", "Zr -1.605 0.927 -2.651", "Zr -1.605 0.927 2.651", "N 0.000 0.000 -3.977", "N 0.000 0.000 3.977", "N 3.229 1.864 -1.390", "N 3.229 1.864 1.390", "N 0.000 -3.728 -1.390", "N 0.000 -3.728 1.390", "N -3.229 1.864 -1.390", "N -3.229 1.864 1.390"], "at_the_reference": ["Fe 0.000 0.000 0.000", "N -1.640 -0.947 -1.287", "N 0.000 1.894 -1.287", "N 1.640 -0.947 -1.287", "N 1.632 0.942 1.377", "N 0.000 -1.884 1.377", "N -1.632 0.942 1.377", "Zr 1.604 0.926 -2.568", "Zr 0.000 -1.852 -2.568", "Zr -1.604 0.926 -2.568", "Zr 1.602 2.774 0.056", "Zr -1.602 -2.775 0.056", "Zr 3.204 0.000 0.056", "Zr 1.602 -2.775 0.056", "Zr -3.204 0.000 0.056", "Zr -1.602 2.774 0.056", "Zr -1.599 -0.923 2.642", "Zr 0.000 1.847 2.642", "Zr 1.599 -0.923 2.642", "N 0.000 0.000 -3.902", "N 3.243 1.872 -1.271", "N 0.000 -3.744 -1.271", "N -3.243 1.872 -1.271", "N 3.243 -1.872 1.359", "N 0.000 3.745 1.359", "N -3.243 -1.872 1.359", "N 0.000 0.000 4.022"]}, "notes_on_the_results": {"doubts": ["The two farthest sites differ by 0.057 eV, or 11% of the largest energy near the fault, so the reference is that uncertain."]}, "run_times": ["r²SCAN relaxation of the perfect crystal, in the DFT code (2 atoms): 22 s on 8 vCPUs (AMD EPYC).", "a search of a boundary's structures on the learned potential PET-MAD (28 atoms): 44 s on 16 vCPUs (Intel Xeon).", "r²SCAN relaxation of a fault, with single points of it and of the perfect crystal, in the DFT code (28 atoms): 509 s on 16 vCPUs (AMD EPYC).", "a search of a guest's sites and forms on the learned potential PET-MAD (252 atoms): 59 s on 16 vCPUs (Intel Xeon).", "r²SCAN runs of the wide cell without a guest, in the DFT code, 2 runs (252 atoms): 171 to 936 s each on 16 vCPUs (AMD EPYC).", "r²SCAN relaxation and single point of a guest at one site, in the DFT code, 5 runs (252 atoms): 1,097 to 2,926 s each on 32 vCPUs (AMD EPYC).", "r²SCAN relaxation and single point of a guest at one site, in the DFT code, 8 runs (252 atoms): 65 to 221 s each on one H100.", "PBEsol search for the perfect crystal's volume, in the DFT code (2 atoms): 23 s on 8 vCPUs (Intel Xeon).", "PBEsol single points on r²SCAN's structures, in the DFT code, 3 runs (252 atoms): 41 to 64 s each on one H100.", "RPBE search for the perfect crystal's volume, in the DFT code (2 atoms): 23 s on 8 vCPUs (Intel Xeon).", "RPBE single points on r²SCAN's structures, in the DFT code, 3 runs (252 atoms): 41 to 65 s each on one H100."]}